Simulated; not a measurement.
{"reaction": "Pt(CH3)2(cod) + HI → PtH(CH3)2(cod)I", "what": "Oxidative addition in the gas: the metal inserts into the I–H bond of HI.", "abbreviations": {"cod": "1,5-cyclooctadiene, C8H12"}, "about": "One reaction of two uncharged molecules in the gas. The first is a precursor for atomic layer or chemical vapour deposition, a fragment of one or the product of its earlier exchanges, and the other a co-reactant, etchant, by-product or radical that it may meet. Such reactions run where doses overlap, and are only analogues of those on a surface. The reaction was listed by rule, so the same pair may react faster in another way, and its molecules may never have been made. Each is taken as a monomer, though some, such as BH3 and many of Al's, dimerise. Formulas show which atoms are joined, and no multiple bonds.", "method": {"program": "PySCF 2.15.1, in Gaussian basis sets with density fitting. Elements beyond Kr have scalar-relativistic core potentials, and lighter ones no relativity.", "search": "The learned potential OrbMol-v2 searched each molecule's shapes, conformers and spins. It sought the path from random guesses with the bonds half made, and by drawing the free molecules together, and followed each saddle down on both sides. Isomers of one complex are taken to interconvert freely.", "structures": "The lowest few forms of each molecule and the lowest path's saddles were relaxed in ωB97X-D3(BJ), in def2-TZVP with def2-SVP on C and H. So were that path's intermediates, and the reactants' complex and the deepest one where the potential binds them by over 34 kJ/mol, in one whole spin. That functional also gave the harmonic vibrations (by finite differences), the dipoles, the Mayer bond orders and the Hirshfeld charges, whose free atoms are spherical, spin-restricted Hartree–Fock ones.", "energies": "Single points on those structures in def2-TZVPD, with no counterpoise correction. ωB97M-V is the main method, and each molecule has the spin that is lowest in it. Open shells are unrestricted, and so is a singlet saddle, pair's complex or molecule with a partly filled d shell, where ωB97X-D3(BJ) finds that lower. Those states were tested for stability only in that functional, from which the others start. The d⁰ molecules of Cr, Ru and Os were tested too, unless a doubt says otherwise, but are taken as open shells only where all four functionals prefer that by 8 kJ/mol or more, since exact exchange favours it. Other singlet molecules are restricted and untested. r²SCAN has no exact exchange, and usually puts barriers too low. Spin–orbit coupling is left out, but for the levels of free O, OH and halogen atoms, which are from separate first-order PBE0 runs in our DFT code.", "thermal_terms": "Ideal gases at 1 bar, of rigid rotors with unscaled harmonic vibrations, each in one conformer. The entropy of modes under about 100 cm⁻¹ is damped by Grimme's formula. All the methods share these terms.", "rates": "Transition-state theory from the free reactants over each saddle, with Eckart's tunnelling. That is in series with their meeting, as hard spheres 5 Å across, and with the products' parting, by detailed balance with such a meeting (or for a single product, with its falling apart at kT/h). They're forward rates, in the limit of high pressure, with any complex in a steady state. An error of 10 kJ/mol changes one eightfold at 300 °C. The shared entropies' error can be tenfold too, and isn't in the spread."}, "known_errors": ["Against measurements on small molecules, ωB97M-V missed three of our five marks. Its reaction enthalpies are off by 7 kJ/mol on average (8%) in 27 cases with no transition metal, which passed, and by 20 (24%) in 14 with one, which missed. Its 16 rates of abstraction are off threefold on average, which passed. Its 12 other rates are off twentyfold, and their changes between like cases by 106%, which missed. The worst are its only two of transition metals: Ti(NMe2)4 with NH3 is ten million times too slow, for no known reason, and Fe(CO)4 with H2, which changes spin, 20,000 times too fast. Its 20 activation energies are off by 7 kJ/mol (42%), which missed. In that order CCSD(T), which lacks that Ti case, is off by 6%, 16%, elevenfold, eightfold and 21%. Four more cases have no calculated rate. Nearly all the rates are of silanes and germanes, and none is of Mo, W, Ru, Rh or Ir, nor of an exchange between centres, a silylation, an addition to an oxo or a transfer of O.", "In 47 random cases with a rate, most of them small, a separate search from other random starts gave one over ten times higher in 1 (2%), by 300,000 times, and over ten times lower in 2.", "DFT refines only the potential's lowest saddle for a stage, unless that fails. "], "molecules": {"Pt(CH3)2(cod)": {"spin": "singlet", "charges_e": ["Pt +0.36"], "dipole_D": 3.82, "symmetry_number": 2}, "HI": {"spin": "singlet", "reacting_bonds": ["I–H 1.61 Å, order 0.99"], "charges_e": ["I -0.06"], "dipole_D": 0.51, "symmetry_number": 1}, "PtH(CH3)2(cod)I": {"spin": "singlet", "reacting_bonds": ["Pt–I 2.72 Å, order 0.70", "Pt–H 1.56 Å, order 0.77"], "charges_e": ["Pt +0.45"], "dipole_D": 6.86, "symmetry_number": 1}}, "the_parted_bond_in_the_product": "I–H 4.25 Å, order 0.12", "reaction_enthalpy_at_298_K_kJ_mol": {"ωB97M-V": -39.8, "PW6B95-D3(BJ)": -36.2, "PBE0-D3(BJ)": -38.6, "r²SCAN-D4": -37.4, "range": "3.6 kJ/mol, 9% of their mean size", "signs": "agree"}, "of_which_zero_point_kJ_mol": 18.0, "reaction_entropy_at_298_K_J_mol_K": -150.3, "ωB97M-V_reaction_free_energy_at_1_bar_kJ_mol": {"100 °C": 16.7, "200 °C": 32.3, "300 °C": 48.0, "400 °C": 63.7}, "paths": [{"whole_spin": "singlet", "tries": 176, "path": "The lowest found. A lower one may exist.", "stages": [{"saddle_between": "the reactants' complex and the product, by descents in DFT", "imaginary_mode_cm-1": "197i", "enthalpy_over_the_free_reactants_at_298_K_kJ_mol": {"ωB97M-V": 47.1, "PW6B95-D3(BJ)": 40.3, "PBE0-D3(BJ)": 31.5, "r²SCAN-D4": 31.0, "range": "16.1 kJ/mol, 43% of their mean size", "signs": "agree"}, "of_which_zero_point_kJ_mol": 6.3, "entropy_at_298_K_J_mol_K": -158.5, "parting": ["I–H 1.87 Å, order 0.53"], "forming": ["Pt–I 2.90 Å, order 0.35", "Pt–H 1.70 Å, order 0.40"], "charge_on_the_first_reactants_atoms_e": 0.14, "structure_Å": "Pt 0.00 0.00 0.00; C 1.48 1.17 -0.99; H 2.42 0.61 -1.16; H 1.70 2.02 -0.33; H 1.15 1.56 -1.96; C -1.31 1.25 -0.99; H -1.24 1.12 -2.07; H -2.34 1.01 -0.68; H -1.11 2.30 -0.75; C -1.42 -0.51 1.64; H -2.40 -0.55 1.15; C -0.88 0.76 1.87; H -1.50 1.62 1.58; C 0.23 1.10 2.83; H -0.18 1.23 3.85; H 0.63 2.08 2.53; C 1.38 0.07 2.85; H 1.15 -0.74 3.56; H 2.28 0.56 3.24; C 1.69 -0.52 1.49; H 2.58 -0.13 0.99; C 1.17 -1.70 1.02; H 1.69 -2.18 0.18; C 0.14 -2.56 1.72; H 0.65 -3.20 2.47; H -0.29 -3.23 0.97; C -1.00 -1.77 2.39; H -0.75 -1.51 3.43; H -1.88 -2.43 2.47; I -0.76 -2.05 -1.90; H 0.43 -0.66 -1.50"}]}], "rates": {"°C": [100, 200, 300, 400], "log10_rate_constant_cm3_per_molecule_and_s": {"ωB97M-V": [-21.3, -19.8, -18.8, -18.1], "PW6B95-D3(BJ)": [-20.4, -19.0, -18.2, -17.5], "PBE0-D3(BJ)": [-19.1, -18.1, -17.4, -16.8], "r²SCAN-D4": [-19.1, -18.0, -17.3, -16.8], "range": [2.2, 1.8, 1.5, 1.3]}, "ωB97M-V_log10_chance_per_collision": [-11.7, -10.2, -9.2, -8.5], "ωB97M-V_limited_at_300_°C_by": "a saddle", "ωB97M-V_tunnelling_factor_at_the_highest_saddle": [1.0, 1.0, 1.0, 1.0]}, "doubts": ["A single product has to lose its energy in collisions, so at a reactor's low pressure the rate can be far lower, or the product may fall apart in another way.", "Some of these results are doubtful; see the notes after them."], "notes_on_the_results": {"doubts": ["In ωB97X-D3(BJ) PtH(CH3)2(cod)I has a singlet form at least 25 kJ/mol lower, in which a new C–H bond has formed, so it may not last.", "The product's values are for its lowest isomer, whose new ligands are 166° apart. The path may end in a higher isomer that has them side by side, and no way between the two was sought."]}, "run_times": ["search over shapes, conformers and spins, with the learned potential OrbMol-v2, 2 runs (29 to 31 atoms): 111 to 180 s each on 16 vCPUs (AMD EPYC, Intel Xeon).", "ωB97X-D3(BJ) relaxations and vibrations, and single points in four functionals, in PySCF (29 atoms): 2,460 s on 8 vCPUs (AMD EPYC).", "search over shapes, conformers and spins, with the learned potential OrbMol-v2 (2 atoms): 7 s on 4 vCPUs (Intel Xeon).", "ωB97X-D3(BJ) relaxations and vibrations, and single points in four functionals, in PySCF (2 atoms): 11 s on 4 vCPUs (AMD EPYC).", "ωB97X-D3(BJ) relaxations and vibrations, and single points in four functionals, in PySCF, 2 runs (31 atoms): 4,721 to 5,552 s each on 16 vCPUs (AMD EPYC, Intel Xeon).", "search for a reaction's path, with the learned potential OrbMol-v2, 2 runs (31 atoms): 1,886 to 2,263 s each on 16 vCPUs (AMD EPYC).", "ωB97X-D3(BJ) saddle search and vibrations, and single points in four functionals, in PySCF (31 atoms): 8,483 s on 16 vCPUs (AMD EPYC)."]}